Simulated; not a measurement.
{"formula": "K3TaPo3Se", "space_group": "R3m", "property": "band gap", "method": {"name": "HSE06, without phonons or spin–orbit coupling, but for the values that name the coupling", "program": "dft", "known_error": "We have no test against measurement on compounds of Po or At, and in our tests on 56 of Tl, Pb or Bi, HSE06 without spin–orbit coupling missed the measured gap by 0.5 eV on average, and was usually too wide."}, "notes": ["The change that spin–orbit coupling makes to the gap is from HSE06 made self-consistent with it.", "In our tests on 16 gaps under 4 eV, HSE06 with the coupling was 0.2 eV narrower than measured on average, and it can be 1 eV narrower in an ionic crystal.", "Coordinates of k are in the reciprocal axes of the conventional cell.", "The remaining notes are on the crystal's structure and ground state.", "One compound that might be among its lowest competing phases, Ta₂₁Po₁₃ (structure by analogy, space group P6mm, with 136 atoms in its primitive cell), went uncalculated, so the energy above the hull may be too low.", "Nearly all the compounds of Po from which the hull is built are copies of like elements' compounds, so a missing competing phase is likelier than usual."], "structure": {"cell": {"a": 12.155, "c": 7.19}, "sites": [["K", "9b", 0.1526, 0.8474, 0], ["Ta", "3a", 0, 0, 0.6299], ["Po", "9b", 0.1228, 0.8772, 0.5095], ["Se", "3a", 0, 0, 0.959]], "relaxed_in": "r²SCAN+rVV10", "starting_structure": "a guess, made by putting other elements into another crystal's structure, with its cell estimated from like compounds, by learned potentials and a fit to DFT's volumes"}, "values": {"band_gap_eV": 1.61, "gap_type": "direct", "valence_top_at": "zone-boundary point k = (0, 1, 0.5)", "conduction_bottom_at": "zone-boundary point k = (0, 1, 0.5)", "least_direct_gap_eV": 1.61, "band_gap_with_spin_orbit_eV": 1.19, "least_direct_gap_with_spin_orbit_eV": 1.19}, "ground_state": {"method": "r²SCAN+rVV10", "program": "dft", "energy_above_hull_meV_per_atom": 28, "band_gap_eV": 1.24, "band_gap_with_spin_orbit_eV": 0.86, "magnetic_order": "none"}, "run_times": {"this_property": ["HSE06 single point (8 atoms, 4×4×4 k-mesh): 26 s on 16 vCPUs (Intel Xeon).", "HSE06 single point with band energies (8 atoms, 3×3×3 k-mesh, bands at 1 k-point): 16 s on 16 vCPUs (Intel Xeon).", "HSE06+SOC single point with band energies (8 atoms, 3×3×3 k-mesh, bands at 1 k-point): 2.2 min on 32 vCPUs (Intel Xeon).", "Together these used 82 vCPU-minutes."]}}